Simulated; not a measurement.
{"formula": "GdY(PO4)2", "space_group": "I-4m2", "property": "effective masses", "method": {"name": "r²SCAN without spin–orbit coupling or phonons, as the bare bands' conductivity masses, averaged over each edge's carriers at 300 K", "program": "The DFT code and BoltzTraP2 26.3.1"}, "notes": ["A carrier's mass is the harmonic mean over directions.", "The distance to the next band is the least at one k-point, among the states within 0.1 eV of the edge.", "A density-of-states mass is that of one band with both spins which would hold as many carriers.", "Spin–orbit coupling on its heavy atoms can change the masses markedly.", "The moments are held in their order, which a real crystal may have lost at 300 K. Another order, even of nearly the same energy, can halve or double a heavy mass.", "Values are capped at 50 mₑ. A heavier mass is only rough, and the interpolation's noise can make it far too light.", "Coordinates of k are in the reciprocal axes of the conventional cell.", "The remaining notes are on the crystal's structure and ground state.", "The gap in r²SCAN is typically 20 to 30% too narrow, by our tests.", "r²SCAN can choose the wrong magnetic order, or give one to a crystal that really has none."], "caution": "Some of these results are doubtful; see the notes after them.", "structure": {"cell": {"a": 6.947, "c": 6.063}, "sites": [["Gd", "2a", 0, 0, 0], ["Y", "2c", 0, 0.5, 0.25], ["P", "2b", 0, 0, 0.5], ["P", "2d", 0, 0.5, 0.75], ["O", "8i", 0.1749, 0, 0.6568], ["O", "8i", 0.3271, 0, 0.0909]], "relaxed_in": "r²SCAN", "starting_structure": "a guess, made by putting other elements into another crystal's structure, and relaxing or resizing it with learned potentials"}, "values": {"electron_mass_mₑ": "over 50", "electron_masses_by_direction_mₑ": {"in the ab plane": "over 50", "along c": "over 50"}, "electron_density_of_states_mass_mₑ": "over 50", "conduction_bottom_at": "zone-boundary point k = (0.5, 0, 0.5)", "distance_to_the_next_conduction_band_of_its_spin_eV": 0.0, "distance_to_the_conduction_bottom_of_the_other_spin_eV": 1.24, "hole_mass_mₑ": 3.3, "hole_masses_by_direction_mₑ": {"in the ab plane": 2.5, "along c": 8.4}, "hole_density_of_states_mass_mₑ": 4.1, "effective_density_of_valence_states_at_300_K_per_cm3": 2.1e+20, "valence_top_at": "Γ", "distance_to_the_next_valence_band_of_its_spin_eV": 0.01, "distance_to_the_valence_top_of_the_other_spin_eV": 0.01}, "ground_state": {"method": "r²SCAN", "program": "dft", "energy_above_hull_meV_per_atom": 2, "magnetic_order": "ferromagnetic", "kind_of_order_is_decided_in_this_method": false}, "notes_on_the_results": {"notes": ["Electrons, whose edge lies at the zone-boundary point k = (0.5, 0, 0.5): 300 mₑ in the ab plane and 210 along c, with a harmonic mean of 260. Their density-of-states mass, that of one band with both spins which would hold as many carriers as all their valleys do, is 55 mₑ. At the edge's own wavevector, the next band of its spin lies 0.01 eV higher. Among the states within 0.1 eV of the edge, that vertical distance falls to zero. The other spin's edge lies about 1.24 eV higher.", "HSE06 puts the conduction bottom at zone-boundary point k = (0.5, 0.5, 0), so the electrons' masses may differ from these.", "The conduction bottom is probably gadolinium's empty 4f level, as it chiefly was in 161 of the 162 similar crystals with such heavy electrons whose edges we analysed. The electrons' masses then depend strongly on where that level falls, and in one repeat a second code's was nearly three times as heavy.", "The remaining notes are on the crystal's structure and ground state.", "The magnetic order is undecided, since the lowest states are too close to rank with confidence."], "on_the_method": {"known_error": "We have no test on magnets or on bands as narrow as its electrons' and holes', whose masses depend strongly on the functional, and whose real carriers often hop as small polarons."}}, "run_times": {"this_property": ["r²SCAN single point with band energies, 5 runs (12 atoms, 256 k-points, spin-polarised): from 9 s (bands at 40 k-points) to 68 s (bands at 320 k-points) on 16 vCPUs (Intel Xeon), summing to 3.4 min.", "BoltzTraP2, band interpolation and Boltzmann transport (12 atoms, 14 bands, 407 irreducible k-points): 9 s on 4 vCPUs (AMD EPYC).", "Together these used 55 vCPU-minutes."]}}